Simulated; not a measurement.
{"material": "amorphous Si₅₃Ta₄₁Ti₆ oxynitride with 9% N", "family": "silicate, aluminate and oxynitride glasses", "design": {"Al": 0, "Mg": 0, "Sr": 0, "La": 0, "Y": 0, "Sc": 0, "Ta": 41, "Ti": 6, "nitrogen": 9}, "nominal_atomic_percent": {"Si": 17.04, "Ta": 13.18, "Ti": 1.93, "O": 61.74, "N": 6.11}, "method": "One small cell of this glass, which a learned potential quenched from the melt. r²SCAN in the DFT code relaxed the atoms without spin, in a cell whose volume the potential had set, and HSE06 was run on the result. A gap lies between a cell's highest filled and lowest empty levels at Γ, so tail and defect states count. The formation energy is from the elements' crystals and O₂ and N₂ molecules, with no correction. The quench is many orders of magnitude faster than any real melt's, and the glass has no hydrogen or pores, so a deposited film may be denser or lighter. This composition may crystallise, unmix or lose nitrogen when it is really melted.", "check_against_measurements": "None of these values has been checked against measurements.", "atoms_in_the_cell": {"N": 5, "O": 52, "Si": 14, "Ta": 11, "Ti": 2}, "shows_crystalline_order": false, "formation_energy_ev_per_atom": -2.746, "r2scan_gap_ev": 3.276, "hse06_gap_ev": 4.29, "relaxation": {"converged": true, "steps": 11, "energy_change_ev": -0.267, "largest_force_left_ev_per_angstrom": 0.048}, "structure_from_the_learned_potential": {"cubic_cell_side_angstrom": 10.917, "positions_angstrom": {"N": [[9.128, 6.17, 1.125], [5.415, 3.008, 2.986], [1.272, 6.803, 2.598], [2.441, 9.061, 4.07], [2.004, 10.237, 10.187]], "O": [[7.903, 9.836, 2.134], [8.207, 8.971, 8.062], [5.191, 9.161, 3.33], [0.727, 2.603, 9.573], [2.573, 4.056, 8.526], [1.04, 4.505, 1.765], [2.243, 1.921, 1.017], [10.703, 8.984, 2.988], [0.351, 8.041, 0.27], [3.838, 0.441, 4.034], [5.42, 0.184, 8.134], [4.081, 5.387, 3.048], [10.661, 8.34, 8.704], [1.571, 5.752, 10.444], [9.018, 1.102, 3.231], [5.552, 8.404, 8.176], [10.821, 0.031, 8.5], [8.652, 6.732, 9.334], [10.113, 4.597, 5.826], [8.839, 5.1, 3.602], [6.258, 5.032, 4.569], [10.113, 4.684, 10.224], [2.245, 3.153, 3.463], [5.291, 5.555, 7.0], [10.326, 2.569, 0.895], [9.55, 6.997, 6.791], [6.478, 9.023, 5.676], [8.74, 9.904, 4.589], [3.442, 1.76, 9.223], [10.032, 10.496, 0.437], [3.403, 6.526, 8.833], [6.651, 5.382, 2.077], [1.494, 10.148, 6.508], [10.524, 3.106, 3.712], [7.635, 0.451, 6.713], [1.655, 5.452, 5.015], [3.323, 10.117, 1.786], [6.13, 2.439, 9.371], [1.608, 1.725, 7.331], [8.89, 2.52, 9.523], [10.366, 0.893, 6.006], [3.2, 8.076, 6.52], [0.754, 7.86, 5.248], [7.476, 4.582, 10.249], [7.491, 3.889, 7.689], [7.685, 7.427, 3.295], [4.923, 0.488, 10.72], [0.996, 5.954, 7.805], [0.518, 0.625, 2.611], [5.209, 2.691, 5.941], [8.213, 2.919, 5.119], [6.675, 0.526, 4.239]], "Si": [[7.489, 3.311, 9.223], [8.732, 5.594, 10.471], [2.05, 8.866, 5.739], [9.264, 7.728, 8.19], [3.726, 9.871, 3.328], [2.103, 5.568, 8.935], [10.256, 3.028, 10.282], [5.583, 4.672, 3.083], [8.094, 6.035, 2.505], [5.041, 1.24, 9.282], [2.072, 2.535, 8.656], [0.586, 0.458, 7.106], [1.046, 8.172, 3.556], [9.416, 3.918, 4.533]], "Ta": [[3.081, 0.38, 0.358], [7.094, 9.155, 3.747], [0.354, 6.289, 0.903], [6.673, 9.79, 7.349], [5.235, 1.699, 4.255], [9.739, 10.499, 2.325], [0.777, 2.46, 2.302], [8.666, 0.865, 5.135], [2.222, 5.055, 3.308], [0.224, 9.687, 9.994], [6.301, 4.196, 6.237]], "Ti": [[0.174, 6.079, 6.224], [4.435, 7.17, 7.54]]}}, "structure_relaxed_by_dft": {"cubic_cell_side_angstrom": 10.917, "positions_angstrom": {"N": [[9.142, 6.127, 1.155], [5.448, 2.972, 3.046], [1.291, 6.803, 2.585], [2.435, 9.081, 4.054], [1.955, 10.198, 10.167]], "O": [[7.842, 9.882, 2.112], [8.175, 8.908, 8.095], [5.203, 9.217, 3.327], [0.741, 2.607, 9.541], [2.578, 4.065, 8.488], [1.054, 4.505, 1.782], [2.255, 1.824, 1.014], [10.704, 8.987, 2.941], [0.263, 8.012, 0.246], [3.822, 0.469, 3.956], [5.41, 0.215, 8.045], [4.135, 5.357, 3.084], [10.657, 8.365, 8.7], [1.555, 5.732, 10.428], [8.974, 1.141, 3.221], [5.487, 8.406, 8.162], [10.788, 0.054, 8.494], [8.683, 6.705, 9.365], [10.188, 4.563, 5.86], [8.901, 5.175, 3.681], [6.302, 5.016, 4.619], [10.109, 4.668, 10.222], [2.301, 3.143, 3.437], [5.228, 5.574, 7.039], [10.407, 2.531, 0.871], [9.55, 6.964, 6.81], [6.497, 9.066, 5.68], [8.756, 9.948, 4.506], [3.425, 1.751, 9.208], [10.023, 10.505, 0.483], [3.39, 6.545, 8.877], [6.699, 5.331, 2.128], [1.448, 10.145, 6.498], [10.543, 3.123, 3.69], [7.707, 0.403, 6.723], [1.664, 5.456, 4.989], [3.311, 10.051, 1.742], [6.134, 2.417, 9.349], [1.607, 1.72, 7.303], [8.897, 2.493, 9.538], [10.356, 0.899, 5.974], [3.144, 8.07, 6.501], [0.728, 7.865, 5.205], [7.473, 4.553, 10.269], [7.508, 3.893, 7.708], [7.681, 7.443, 3.293], [4.914, 0.44, 10.652], [1.029, 5.977, 7.769], [0.474, 0.649, 2.672], [5.198, 2.759, 5.999], [8.263, 2.938, 5.136], [6.661, 0.576, 4.313]], "Si": [[7.501, 3.289, 9.233], [8.732, 5.562, 10.501], [2.007, 8.873, 5.706], [9.278, 7.7, 8.215], [3.72, 9.893, 3.295], [2.097, 5.565, 8.929], [10.277, 3.018, 10.271], [5.62, 4.638, 3.132], [8.123, 6.033, 2.54], [5.029, 1.223, 9.239], [2.074, 2.537, 8.623], [0.559, 0.468, 7.093], [1.05, 8.18, 3.522], [9.464, 3.928, 4.551]], "Ta": [[3.078, 0.315, 0.319], [7.106, 9.194, 3.688], [0.355, 6.298, 0.913], [6.695, 9.785, 7.347], [5.197, 1.715, 4.327], [9.717, 10.534, 2.385], [0.831, 2.461, 2.305], [8.644, 0.919, 5.133], [2.252, 5.048, 3.304], [0.164, 9.722, 10.003], [6.261, 4.253, 6.315]], "Ti": [[0.177, 6.078, 6.205], [4.369, 7.21, 7.557]]}}, "run_times": ["a learned potential's quench at 7 K/ps in LAMMPS, 4 melts to a run, 4 runs (398 to 401 atoms): 3,429 to 3,519 s each on 4 vCPUs (AMD EPYC).", "a learned potential's quench of 6 small cells in LAMMPS (81 atoms): 168 s on 4 vCPUs (AMD EPYC).", "r²SCAN relaxation, 6 runs (81 to 84 atoms): 44 to 322 s each on 16 vCPUs (AMD EPYC, Intel Xeon).", "r²SCAN single point, 6 runs (81 to 84 atoms): 7 to 12 s each on 16 vCPUs (AMD EPYC, Intel Xeon).", "HSE06 single point, 6 runs (81 to 84 atoms): 19 to 38 s each on 16 vCPUs (AMD EPYC, Intel Xeon)."]}